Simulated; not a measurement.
{"series": "Wet etching by H₂O₂ with HF, as an oxidant, with 3 further water molecules: Si(SiH₃)–H, with H or OH on the centre", "what_changes": "the number of OH groups on the centre", "about": "These values are gathered from the members' own records, and the series may have further members that aren't given here. A pair of members is compared in the methods that have both. The methods disagree on it if two put it in opposite orders, each by more than any stated margin, and it's otherwise too close to tell if one is within that margin. Signs are counted likewise. A percentage is null where the mean size is within the margin. Agreement between methods doesn't show that they're right.", "quantities": [{"quantity": "the free-energy barrier at 25 °C, in kJ/mol, as the largest rise from the separate reactants, their complex or an intermediate", "methods_and_checks": ["Each cluster is a free molecule, whose name gives the bond that breaks after a dash, or as atoms 1 and 2 of its SMILES, and one step's rate isn't a film's etch rate. The functionals' values are def2-TZVPD single points by PySCF 2.15.1, in SMD water unless another continuum is named, on B3LYP-D4's structures, which a learned potential proposed, and with B3LYP-D4's vibrations. Any CCSD(T) is Psi4 1.11's DLPNO, with MP2's correction to the basis limit and ωB97M-V's solvation. The separate reactants are the cluster alone, and the etchant with its waters, each at 1 mol/L but for water, which is pure. Every method's barrier is along the path whose top is the lowest found by ωB97M-V, though it may start from a minimum beside that path, and every method's highest free energy is on that same path, which needn't be the lowest by the other methods. These calculations missed their check against measurements. ωB97M-V's barriers are 13 kJ/mol (17%) off on average for molecules in water, and order 49 of 53 clearly different pairs rightly, but its differences are about as far off as the measured ones are large. Against films' etch rates it's 27 kJ/mol (30%) off for Si, Ge and their compounds, and 44 (54%) too low for metals' oxides. It orders only 24 of 35 clear pairs of films rightly, and wrongly makes nitride faster than silica in dilute HF, and Ge slower than Si in H₂O₂.", "In our oxidations by peroxides, ωB97M-V is on average 14 kJ/mol (about 12% of the barrier) above CCSD(T) at 100 highest saddles whose O–O is over 1.7 Å, by up to 49, but on average level with it at 292 shorter ones. So a barrier with a long O–O is probably too high, and its choice between two mechanisms with unlike O–O lengths is unreliable.", "The products' complex is the lowest oxidised form that was found, which may lie further steps beyond the last saddle.", "The etchant's parts start together, and the cost of bringing them together from a dilute bath is left out."], "members": [{"member": "SiH₂(SiH₃)–H", "note": "Oxidation in several steps. Its zero leaves out the coming together of HF and H₂O₂ from a dilute bath, whose free energy is +10 kJ/mol by ωB97M-V at 1 mol/L, from three waters round each.", "ωB97M-V": 140.6, "PBE0-D3(BJ)": 129.9, "r²SCAN-D4": 105.3, "LC-ωPBE-D3(BJ)": 153.6, "CCSD(T)": 148.1, "ωB97M-V in C-PCM": 154.0}, {"member": "Si(SiH₃)(OH)₂–H", "note": "Oxidation in several steps. Its zero leaves out the coming together of HF and H₂O₂ from a dilute bath, whose free energy is +10 kJ/mol by ωB97M-V at 1 mol/L, from three waters round each.", "ωB97M-V": 115.6, "PBE0-D3(BJ)": 88.1, "r²SCAN-D4": 51.8, "LC-ωPBE-D3(BJ)": 131.5, "CCSD(T)": 109.2, "ωB97M-V in C-PCM": 112.7}], "agreement": {"margin": 4.0, "all methods": {"on_each_member's_sign": {"agree": 2, "disagree": 0}, "on_each_pair's_order": {"agree": 1, "disagree": 0}}, "PBE0-D3(BJ) against ωB97M-V": {"on_each_member's_sign": {"agree": 2, "disagree": 0}, "on_each_pair's_order": {"agree": 1, "disagree": 0}, "mean_difference": -19.1, "mean_absolute_difference_as_percent_of_the_mean_size": 14.9, "mean_absolute_difference_in_changes_between_members_as_percent_of_their_mean_size": 67.2}, "r²SCAN-D4 against ωB97M-V": {"on_each_member's_sign": {"agree": 2, "disagree": 0}, "on_each_pair's_order": {"agree": 1, "disagree": 0}, "mean_difference": -49.5, "mean_absolute_difference_as_percent_of_the_mean_size": 38.7, "mean_absolute_difference_in_changes_between_members_as_percent_of_their_mean_size": 114.0}, "LC-ωPBE-D3(BJ) against ωB97M-V": {"on_each_member's_sign": {"agree": 2, "disagree": 0}, "on_each_pair's_order": {"agree": 1, "disagree": 0}, "mean_difference": 14.5, "mean_absolute_difference_as_percent_of_the_mean_size": 11.3, "mean_absolute_difference_in_changes_between_members_as_percent_of_their_mean_size": 11.6}, "CCSD(T) against ωB97M-V": {"on_each_member's_sign": {"agree": 2, "disagree": 0}, "on_each_pair's_order": {"agree": 1, "disagree": 0}, "mean_difference": 0.55, "mean_absolute_difference_as_percent_of_the_mean_size": 5.4, "mean_absolute_difference_in_changes_between_members_as_percent_of_their_mean_size": 55.6}, "ωB97M-V in C-PCM against ωB97M-V": {"on_each_member's_sign": {"agree": 2, "disagree": 0}, "on_each_pair's_order": {"agree": 1, "disagree": 0}, "mean_difference": 5.25, "mean_absolute_difference_as_percent_of_the_mean_size": 6.4, "mean_absolute_difference_in_changes_between_members_as_percent_of_their_mean_size": 65.2}}}, {"quantity": "the path's highest free energy above the separate reactants at 25 °C, in kJ/mol", "methods_and_checks": ["Each cluster is a free molecule, whose name gives the bond that breaks after a dash, or as atoms 1 and 2 of its SMILES, and one step's rate isn't a film's etch rate. The functionals' values are def2-TZVPD single points by PySCF 2.15.1, in SMD water unless another continuum is named, on B3LYP-D4's structures, which a learned potential proposed, and with B3LYP-D4's vibrations. Any CCSD(T) is Psi4 1.11's DLPNO, with MP2's correction to the basis limit and ωB97M-V's solvation. The separate reactants are the cluster alone, and the etchant with its waters, each at 1 mol/L but for water, which is pure. Every method's barrier is along the path whose top is the lowest found by ωB97M-V, though it may start from a minimum beside that path, and every method's highest free energy is on that same path, which needn't be the lowest by the other methods. These calculations missed their check against measurements. ωB97M-V's barriers are 13 kJ/mol (17%) off on average for molecules in water, and order 49 of 53 clearly different pairs rightly, but its differences are about as far off as the measured ones are large. Against films' etch rates it's 27 kJ/mol (30%) off for Si, Ge and their compounds, and 44 (54%) too low for metals' oxides. It orders only 24 of 35 clear pairs of films rightly, and wrongly makes nitride faster than silica in dilute HF, and Ge slower than Si in H₂O₂.", "In our oxidations by peroxides, ωB97M-V is on average 14 kJ/mol (about 12% of the barrier) above CCSD(T) at 100 highest saddles whose O–O is over 1.7 Å, by up to 49, but on average level with it at 292 shorter ones. So a barrier with a long O–O is probably too high, and its choice between two mechanisms with unlike O–O lengths is unreliable.", "The products' complex is the lowest oxidised form that was found, which may lie further steps beyond the last saddle.", "The etchant's parts start together, and the cost of bringing them together from a dilute bath is left out."], "members": [{"member": "SiH₂(SiH₃)–H", "ωB97M-V": 140.6, "PBE0-D3(BJ)": 129.9, "r²SCAN-D4": 105.3, "LC-ωPBE-D3(BJ)": 153.6, "CCSD(T)": 148.1, "ωB97M-V in C-PCM": 154.0}, {"member": "Si(SiH₃)(OH)₂–H", "ωB97M-V": 115.6, "PBE0-D3(BJ)": 88.1, "r²SCAN-D4": 51.8, "LC-ωPBE-D3(BJ)": 131.5, "CCSD(T)": 109.2, "ωB97M-V in C-PCM": 112.7}], "agreement": {"margin": 4.0, "all methods": {"on_each_member's_sign": {"agree": 2, "disagree": 0}, "on_each_pair's_order": {"agree": 1, "disagree": 0}}, "PBE0-D3(BJ) against ωB97M-V": {"on_each_member's_sign": {"agree": 2, "disagree": 0}, "on_each_pair's_order": {"agree": 1, "disagree": 0}, "mean_difference": -19.1, "mean_absolute_difference_as_percent_of_the_mean_size": 14.9, "mean_absolute_difference_in_changes_between_members_as_percent_of_their_mean_size": 67.2}, "r²SCAN-D4 against ωB97M-V": {"on_each_member's_sign": {"agree": 2, "disagree": 0}, "on_each_pair's_order": {"agree": 1, "disagree": 0}, "mean_difference": -49.5, "mean_absolute_difference_as_percent_of_the_mean_size": 38.7, "mean_absolute_difference_in_changes_between_members_as_percent_of_their_mean_size": 114.0}, "LC-ωPBE-D3(BJ) against ωB97M-V": {"on_each_member's_sign": {"agree": 2, "disagree": 0}, "on_each_pair's_order": {"agree": 1, "disagree": 0}, "mean_difference": 14.5, "mean_absolute_difference_as_percent_of_the_mean_size": 11.3, "mean_absolute_difference_in_changes_between_members_as_percent_of_their_mean_size": 11.6}, "CCSD(T) against ωB97M-V": {"on_each_member's_sign": {"agree": 2, "disagree": 0}, "on_each_pair's_order": {"agree": 1, "disagree": 0}, "mean_difference": 0.55, "mean_absolute_difference_as_percent_of_the_mean_size": 5.4, "mean_absolute_difference_in_changes_between_members_as_percent_of_their_mean_size": 55.6}, "ωB97M-V in C-PCM against ωB97M-V": {"on_each_member's_sign": {"agree": 2, "disagree": 0}, "on_each_pair's_order": {"agree": 1, "disagree": 0}, "mean_difference": 5.25, "mean_absolute_difference_as_percent_of_the_mean_size": 6.4, "mean_absolute_difference_in_changes_between_members_as_percent_of_their_mean_size": 65.2}}}]}